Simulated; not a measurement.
{"formula": "Rh6Pt", "space_group": "C2/m", "property": "orbital make-up of the electronic states", "method": {"name": "r²SCAN, with Löwdin's projections of the states", "program": "our DFT code", "known_error": "In our tests on 61 crystals, our DFT code and VASP agreed within 0.05 eV on a centre and 1 point on a share nine times in ten, but another choice of orbitals often changes a share by 10 to 60% of itself, and typically moves a centre by 0.1 eV, or by 0.3 for an early metal's d and 0.7 for a metal's p."}, "notes": ["Our DFT code projects the states on free atoms' orbitals, made orthogonal by Löwdin's method, and our own script averages over energy, so counts and shares are approximate.", "A shell's centre is the mean energy of the middle 80% of its filled states, over all its element's atoms, and its marks are the means around their 10% and 90% points. Its count includes its share of the bonds, so a formally empty shell has one too.", "Energies are from the Fermi level, and states are counted down to −12 eV. A shell may have gaps between its marks, so its centre is a mean and needn't be a level. Weight in a distant band can pull a mark far out, and the centre too.", "Densities of states are of both spins, and are converged to about 5%, except beside narrow peaks and in dips. Those at the Fermi level are averaged over about 0.1 eV, so beside a steep edge they take in its tail.", "The rest of the states lies in shells that aren't named, such as most elements' outer s, or in no orbital, as between the atoms. Most metals' empty p shells aren't projected on, so their neighbours' counts and shares take in part of that weight.", "These states are calculated without spin–orbit coupling, which would split Pt 5d."], "structure": {"cell": {"a": 8.545, "b": 3.818, "c": 6.043, "beta": 98.12}, "sites": [["Rh", "4i", 0.1429, 0, 0.4315], ["Rh", "4i", 0.2851, 0, 0.8532], ["Rh", "4i", 0.427, 0, 0.288], ["Pt", "2a", 0, 0, 0]], "relaxed_in": "r²SCAN", "starting_structure": "a guess, made by putting other elements into another crystal's structure, and relaxing or resizing it with learned potentials"}, "values": {"filled_shells": {"Rh 4d": {"electrons_per_atom": 8.1, "centre_eV": -3.09, "lower_mark_eV": -5.6, "upper_mark_eV": -0.7}, "Pt 5d": {"electrons_per_atom": 8.8, "centre_eV": -4.02, "lower_mark_eV": -6.0, "upper_mark_eV": -1.1}}, "states_at_the_fermi_level_per_eV_per_atom": 1.31, "mean_states_per_eV_per_atom_in_ranges_from_the_fermi_level": {"−1.5 to 0 eV": 1.24, "−0.3 to 0 eV": 1.19, "0 to 0.3 eV": 1.54, "0 to 1.5 eV": 1.0}, "shares_at_the_fermi_level_percent": {"Rh 4d": 86, "Pt 5d": 10, "the rest": 4}, "states_at_the_fermi_level_per_eV_per_atom_of_its_element": {"Rh 4d": 1.32, "Pt 5d": 0.88}}, "ground_state": {"method": "r²SCAN", "program": "our DFT code", "energy_above_hull_meV_per_atom": 0, "magnetic_order": "none"}, "notes_on_the_results": {"notes": ["Within 1.5 eV of the Fermi level the density of states, per eV and atom and averaged over about 0.1 eV, is highest (2.02) at +0.40 eV. Within 1.5 eV of the Fermi level it is lowest (0.21) at the upper end of that range."]}, "run_times": {"this_property": ["Our DFT code, r²SCAN single point with density of states (7 atoms, 600 k-points, 3,971-point k-mesh for the density of states): 31 s on 16 vCPUs (AMD EPYC)."]}}